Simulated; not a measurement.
{"formula": "La12Mn5C15", "space_group": "P-62m", "property": "magnetic ground state among collinear orders", "method": {"name": "r²SCAN", "program": "dft", "known_error": "On metals of V to Ni other than oxides and halides in our tests, it told rightly whether a magnet has a net moment or is an antiferromagnet in 82 of 96, made strong magnets' net moments 14% too large on average, and gave moments to 13 of 22 that have no magnetic order. Its competing phases and elements may have used any of our builds. Put on one zero, their energies agreed within 0.13 meV per atom in nine of ten, but about one magnetic run in fifty ended in another state."}, "notes": ["The moments are spins alone, and a site's is that within a sphere whose radius is about 0.4 of its atom's shortest bond.", "A label such as La1 counts that element's sites, in the structure's order.", "Plain r²SCAN's moments in the antiferromagnetic metals that we tested were about right where the measured ones are large, but 1 to 2 μB too high where those are about 2 μB or less. Plain r²SCAN also gives moments, small or large, to many metals that have no magnetic order."], "caution": "Some of these results are doubtful; see the notes after them.", "structure": {"cell": {"a": 10.963, "c": 5.46}, "sites": [["La", "3f", 0.206, 0, 0], ["La", "3f", 0.5805, 0, 0], ["La", "6k", 0.1874, 0.4585, 0.5], ["Mn", "2c", "1/3", "2/3", 0], ["Mn", "3g", 0.8464, 0, 0.5], ["C", "3g", 0.1943, 0, 0.5], ["C", "3g", 0.5579, 0, 0.5], ["C", "3g", 0.6805, 0, 0.5], ["C", "6j", 0.1991, 0.4888, 0]], "relaxed_in": "r²SCAN", "starting_structure": "a guess, made by putting other elements into another crystal's structure, and relaxing or resizing it with learned potentials"}, "values": {"magnetic_order": "antiferromagnetic", "kind_of_order_is_decided_in_this_method": true, "net_moment_μB_per_formula_unit": 0.0, "site_moments_μB": {"La1": [0.1, -0.1], "La2": [0.05, -0.05], "Mn1": [0.03, -0.03], "Mn2": [1.72, -1.72], "C1": [0.15, -0.15], "C3": [0.06, -0.06]}, "list_of_orders": [{"order": "the ground state's order (spins opposed in none of the Mn2–Mn2 pairs at 2.92 Å, none at 5.46 Å and 2/3 at 8.56 Å)", "energy_meV_per_magnetic_atom": -6.5}, {"order": "parallel spins", "energy_meV_per_magnetic_atom": 0}, {"order": "spins opposed in none of the Mn2–Mn2 pairs at 2.92 Å, half at 5.46 Å and none at 8.56 Å", "energy_meV_per_magnetic_atom": 27}, {"order": "spins opposed in 2/3 of the Mn2–Mn2 pairs at 2.92 Å, none at 5.46 Å and 2/3 at 8.56 Å", "energy_meV_per_magnetic_atom": 45}]}, "ground_state": {"method": "r²SCAN", "program": "dft", "energy_above_hull_meV_per_atom": 16}, "notes_on_the_results": {"notes": ["By their coarse meshes of k-points, the list's energies can be several meV off.", "Spins are parallel out to 6.19 Å, and opposed in 2/3 of the Mn2–Mn2 pairs at 8.56 Å and in 2/3 at 10.16 Å. The spins form (110) layers 2.5 to 3.0 Å apart, two up and two down.", "This is the lowest state found from 12 collinear starts. The list's distances and energies, per magnetic atom, are from rougher runs with fewer k-points, on the structure relaxed from parallel spins. With the full k-points, and relaxed only where that promised a gain, this state lies 5.2 meV per magnetic atom below parallel spins. Relaxing this order promised next to no gain, so its structure is the one to which the parallel start relaxed. The list leaves out further states, from +61 up. The atoms that count as magnetic here are 3/5 of the Mn."]}}